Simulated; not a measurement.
{"subject": "a clean grain boundary", "material": "TiN (rock salt)", "boundary": "Σ37 (610)[001] symmetric tilt boundary", "method": "Plane-wave PAW DFT in our DFT code, at 0 K, without vibrations or spin–orbit coupling. The cell is a periodic bicrystal of 136 atoms, with two equivalent boundaries about 13 Å apart. r²SCAN relaxed its atoms (to 0.01 eV/Å, from a shaken start in place of the program's test for saddles) and its third vector, with the other two held at r²SCAN's bulk lattice. The boundary's energy is the bicrystal's excess over the perfect crystal, on the same k-points in the plane. The work of separation is the energy to part one boundary into two faces in the same repeat, so it has no plastic work and no larger reconstruction. The faces are as the cut leaves them, and may keep part of the boundary. r²SCAN relaxed the faces on a coarser mesh, and their energy is on the bicrystal's. The values in PBEsol and RPBE are single points on r²SCAN's structures, scaled evenly to each method's own bulk volume. The bicrystal's mesh has 64 k-points, a Gaussian smearing of 0.15 eV is extrapolated to none, and the smooth cutoff's middle is 510 eV in r²SCAN, 480 eV in PBEsol and 480 eV in RPBE. The search for lower electronic states was on for these energies.", "search": "Potentials only proposed the structures. 857 trials, many with annealing, varied the grains' slide and the boundary's number of atoms, in one coincidence cell alone, at the crystal's own composition. Most ran on the learned potential NEP89, and the learned potential PET-MAD ranked the best. The first two searches, which were independent, ended on the same energy. r²SCAN relaxed 3 candidates, and this is the lowest that ended soundly, or the simplest within 0.003 J/m² plus 0.7% of it. The cut is the weakest that the potential found among 96 flat and wavy ones.", "lab_check": "Our energies of conducting compounds' boundaries have no lab check, as we found no usable measurement.", "our_tests": "These are of samples from all our crystals. Of 62 boundaries searched again, about three times as long and from other seeds, 4 fell by 3 to 5% in energy and no other by over 1%. In 30, grains 1.7 times as thick changed the energy by 1.3% on average (at most 6.5%), and the excess volume by 0.03 Å (10% of its mean). Relaxing 13 again, with no symmetry and the program's own tolerances and test for saddles, left 12 within 0.5%, while one grain of the other transformed. On six, VASP's r²SCAN was within 3% of our DFT code's in the work of separation, and in the energy within 4%, or 0.003 J/m² for a twin of 0.02.", "doubts": ["Its work of separation is an upper bound, as a larger repeat or a further search may find a weaker cut.", "Some of these results are doubtful; see the notes after them."], "geometry": {"relation": "The upper grain is the lower one turned by 180° about the boundary's normal.", "disorientation_deg": 18.9, "lower_grain's_directions": {"x": "[001]", "y": "[1-60]"}, "r²SCAN_lattice_constants_A": [4.232, 4.232, 4.232], "in_series": ["symmetric tilt about [001], at 18.9° (the tilt angle, which is 0° on (100))"]}, "boundary_energy_J_m2": {"r²SCAN": 2.129, "PBEsol": 2.197, "RPBE": 1.655}, "work_of_separation_J_m2": {"r²SCAN": 1.44, "PBEsol": 1.43, "RPBE": 0.89}, "agreement": "The methods agree on the sign of the boundary's energy, and span 25% of r²SCAN's value. The methods agree on the sign of the work of separation, and span 38% of r²SCAN's value.", "r²SCAN_plain_faces": {"about": "r²SCAN relaxed the perfect crystal's slab, 14 Å thick or more and in its smallest repeat, at the flat cut on this plane that the potential found weakest. Where the grains' planes differ, it's the mean of their two slabs. The work to those faces is the work of that cleaving less the boundary's energy.", "work_of_cleaving_the_perfect_crystal_J_m2": 3.55, "work_of_separation_to_those_faces_J_m2": 1.42}, "r²SCAN_form": {"about": "A bond joins unlike atoms within 2.64 Å, so any between like atoms go uncounted. An atom is disturbed if its nearest shells, of twelve or more atoms, lie, as a root mean square, over a tenth of the shortest bond from their places in either grain. A hole's radius is the distance from its middle to the nearest nucleus. Counts are for one boundary.", "excess_volume_A3_per_A2": 1.06, "repeat_in_coincidence_cells": 1, "repeat's_area_A2": 54.5, "the_boundary's_plane_is": "a glide plane", "disturbed_atoms_per_nm2": 51.4, "net_bonds_missing_per_nm2": 14.7, "bonds_cut_in_separation_per_nm2": 11.0, "shortest_distances_A": {"bicrystal": {"N–N": 2.82, "N–Ti": 1.91, "Ti–Ti": 2.8}, "bulk": {"N–N": 2.99, "N–Ti": 2.12, "Ti–Ti": 2.99}}, "roomiest_hole's_radius_A": {"bicrystal": 2.99, "bulk": 1.83}}, "r²SCAN_sites": {"about": "The 12 most disturbed of the boundary's unlike sites, and then the bulk's.", "columns": ["element", "height_over_the_boundary_A", "in_each_repeat", "bonds", "shortest_bond_A", "mean_bond_A", "voronoi_volume_A3", "bader_charge_e"], "rows": [["Ti", 2.19, 2, 5, 2.0, 2.09, 12.9, 1.83], ["N", 2.02, 2, 5, 2.04, 2.11, 15.2, -1.78], ["Ti", 0.96, 2, 5, 1.91, 2.03, 11.1, 1.78], ["N", 0.95, 2, 5, 1.91, 2.05, 11.9, -1.71], ["Ti", 2.6, 2, 5, 1.99, 2.09, 13.0, 1.74], ["N", 2.49, 2, 5, 2.04, 2.09, 13.9, -1.76], ["Ti", 1.75, 2, 5, 2.01, 2.09, 11.6, 1.86], ["N", 1.59, 2, 5, 2.12, 2.14, 13.0, -1.79], ["Ti", 1.18, 2, 6, 2.12, 2.17, 10.3, 1.87], ["Ti", 2.85, 2, 6, 1.96, 2.1, 9.2, 1.89], ["N", 2.91, 2, 6, 2.02, 2.11, 9.5, -1.86], ["N", 1.15, 2, 6, 2.12, 2.18, 10.6, -1.85], ["Ti", "bulk", null, 6, 2.12, 2.12, 9.5, 1.83], ["N", "bulk", null, 6, 2.12, 2.12, 9.5, -1.83]]}, "r²SCAN_other_forms": [{"repeat_in_coincidence_cells": 1, "boundary_energy_J_m2": 2.299, "excess_volume_A3_per_A2": 0.57}, {"repeat_in_coincidence_cells": 1, "boundary_energy_J_m2": 2.308, "excess_volume_A3_per_A2": 0.84}], "r²SCAN_structure": {"about": "The relaxed bicrystal, in Cartesian Å. One boundary lies at z = 12.89, and the other at about 0.", "cell": [[4.232, 0.0, 0.0], [2.116, 12.872, 0.0], [0.0, 0.0, 25.782]], "atoms": ["N 4.23 8.70 0.95", "Ti 2.12 8.56 0.96", "N 2.12 6.58 1.05", "Ti 4.23 6.54 1.11", "N 4.23 4.42 1.15", "Ti 2.12 4.45 1.18", "N 2.12 2.37 1.59", "Ti 4.23 2.37 1.75", "N 4.23 0.32 2.02", "Ti 2.12 0.33 2.19", "N 4.23 11.17 2.49", "Ti 2.12 11.24 2.60", "Ti 4.23 9.16 2.85", "N 2.12 9.08 2.91", "N 4.23 6.95 3.16", "Ti 2.12 6.90 3.21", "N 2.12 4.84 3.38", "Ti 4.23 4.83 3.39", "N 4.23 2.77 3.72", "Ti 2.12 2.81 3.75", "N 2.12 0.70 4.16", "Ti 4.23 0.72 4.18", "N 2.12 11.49 4.58", "Ti 4.23 11.48 4.60", "Ti 2.12 9.38 4.93", "N 4.23 9.41 4.97", "Ti 4.23 7.30 5.22", "N 2.12 7.30 5.27", "N 4.23 5.21 5.53", "Ti 2.12 5.22 5.55", "Ti 4.23 3.12 5.82", "N 2.12 3.13 5.85", "N 4.23 1.05 6.23", "Ti 2.12 1.04 6.23", "Ti 2.12 11.84 6.66", "N 4.23 11.83 6.66", "N 2.12 9.74 7.04", "Ti 4.23 9.75 7.07", "Ti 2.12 7.65 7.34", "N 4.23 7.66 7.36", "N 2.12 5.57 7.62", "Ti 4.23 5.57 7.68", "N 4.23 3.46 7.92", "Ti 2.12 3.49 7.96", "Ti 4.23 1.39 8.29", "N 2.12 1.38 8.31", "Ti 4.23 12.15 8.71", "N 2.12 12.17 8.73", "Ti 2.12 10.06 9.14", "N 4.23 10.11 9.17", "Ti 4.23 8.04 9.50", "N 2.12 8.04 9.51", "Ti 2.12 5.97 9.68", "N 4.23 5.93 9.73", "N 2.12 3.79 9.98", "Ti 4.23 3.71 10.04", "Ti 2.12 1.63 10.29", "N 4.23 1.70 10.40", "Ti 2.12 12.54 10.70", "N 4.23 12.55 10.87", "Ti 4.23 10.50 11.14", "N 2.12 10.50 11.30", "Ti 2.12 8.42 11.71", "N 4.23 8.45 11.74", "Ti 4.23 6.33 11.78", "N 2.12 6.29 11.84", "Ti 2.12 4.31 11.93", "N 4.23 4.18 11.94", "N 2.12 4.18 13.84", "Ti 4.23 4.31 13.85", "N 4.23 6.29 13.94", "Ti 2.12 6.33 14.00", "N 2.12 8.45 14.04", "Ti 4.23 8.42 14.07", "N 4.23 10.50 14.48", "Ti 2.12 10.50 14.64", "N 2.12 12.55 14.91", "Ti 4.23 12.54 15.09", "N 2.12 1.70 15.38", "Ti 4.23 1.63 15.49", "Ti 2.12 3.71 15.75", "N 4.23 3.79 15.80", "N 2.12 5.93 16.06", "Ti 4.23 5.97 16.10", "N 4.23 8.04 16.27", "Ti 2.12 8.04 16.28", "N 2.12 10.11 16.61", "Ti 4.23 10.06 16.64", "N 4.23 12.17 17.05", "Ti 2.12 12.15 17.07", "N 4.23 1.38 17.47", "Ti 2.12 1.39 17.49", "Ti 4.23 3.49 17.82", "N 2.12 3.46 17.87", "Ti 2.12 5.57 18.11", "N 4.23 5.57 18.16", "N 2.12 7.66 18.42", "Ti 4.23 7.65 18.44", "Ti 2.12 9.75 18.71", "N 4.23 9.74 18.74", "N 2.12 11.83 19.12", "Ti 4.23 11.84 19.13", "N 2.12 1.05 19.55", "Ti 4.23 1.04 19.55", "N 4.23 3.13 19.93", "Ti 2.12 3.12 19.96", "Ti 4.23 5.22 20.23", "N 2.12 5.21 20.25", "N 4.23 7.30 20.51", "Ti 2.12 7.30 20.57", "N 2.12 9.41 20.81", "Ti 4.23 9.38 20.85", "Ti 2.12 11.48 21.19", "N 4.23 11.49 21.20", "Ti 2.12 0.72 21.60", "N 4.23 0.70 21.62", "Ti 4.23 2.81 22.03", "N 2.12 2.77 22.06", "Ti 2.12 4.83 22.39", "N 4.23 4.84 22.40", "Ti 4.23 6.90 22.57", "N 2.12 6.95 22.62", "N 4.23 9.08 22.87", "Ti 2.12 9.16 22.93", "Ti 4.23 11.24 23.18", "N 2.12 11.17 23.29", "Ti 4.23 0.33 23.59", "N 2.12 0.32 23.77", "Ti 2.12 2.37 24.03", "N 4.23 2.37 24.19", "Ti 4.23 4.45 24.60", "N 2.12 4.42 24.63", "Ti 2.12 6.54 24.67", "N 4.23 6.58 24.73", "Ti 4.23 8.56 24.82", "N 2.12 8.70 24.83"]}, "notes_on_the_results": {"doubts": ["With all its atoms free, the cleaved cell's thin grains or its second boundary changed, and r²SCAN's work of separation was 1.38 J/m². So the half of it around that boundary was held, which can leave the work a few per cent high.", "On the final mesh the cleaved cell has a force of 0.5 eV/Å left, counting its held atoms."]}, "run_times": ["search for the boundary's low forms, on the learned potential NEP89 (in LAMMPS) and the learned potential PET-MAD, 2 runs: 484 to 511 s each on 16 vCPUs (Intel Xeon).", "r²SCAN relaxation of the bulk, in our DFT code (2 atoms): 16 s on 16 vCPUs (AMD EPYC).", "r²SCAN relaxation of one form of the boundary, with single points of it and of the perfect crystal, in our DFT code, 3 runs (136 atoms): 272 to 933 s each on 32 vCPUs (AMD EPYC, Intel Xeon).", "r²SCAN single points of the bicrystal and the perfect crystal, in our DFT code, 3 runs (136 atoms): 1,055 to 2,947 s each on 32 vCPUs (AMD EPYC, AMD EPYC 9755).", "search for the weakest cut, on the learned potential PET-MAD, 2 runs (136 atoms): 126 to 169 s each on 16 vCPUs (AMD EPYC).", "r²SCAN relaxation and single point of the cleaved cell, in our DFT code, 2 runs (136 atoms): 2,621 s each on 32 vCPUs (AMD EPYC 9755).", "PBEsol relaxation of the bulk, in our DFT code (2 atoms): 14 s on 16 vCPUs (AMD EPYC).", "PBEsol single points of the bicrystal and the perfect crystal, in our DFT code (136 atoms): 1,716 s on 32 vCPUs (Intel Xeon).", "PBEsol single point of the cleaved cell, in our DFT code (136 atoms): 1,026 s on 32 vCPUs (Intel Xeon).", "RPBE relaxation of the bulk, in our DFT code (2 atoms): 17 s on 16 vCPUs (AMD EPYC).", "RPBE single points of the bicrystal and the perfect crystal, in our DFT code (74 atoms): 933 s on 32 vCPUs (AMD EPYC 9755).", "RPBE single point of the cleaved cell, in our DFT code (136 atoms): 613 s on 32 vCPUs (AMD EPYC).", "search for the perfect crystal's weakest flat cut, on the learned potential PET-MAD (82 atoms): 29 s on 8 vCPUs (Intel Xeon).", "r²SCAN relaxation and single point of the cleaved cell, in our DFT code (82 atoms): 1,419 s on 16 vCPUs (AMD EPYC 9755)."]}